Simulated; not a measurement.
{"step": "Al(C2H5)Cl* → Al(C2H5)* + Cl*", "face": "RhAl(110)", "method": "r²SCAN+rVV10 single points in two plane-wave PAW programs, our DFT code and VASP 6.6.1 (at 600 eV, mostly on its GW or hard potentials, with real-space projectors and from a rough start in RPBE), on a saddle and the minima on its two sides, as rev-vdW-DF2 made them from a learned potential's path. They share the slab of 64 atoms, the k-mesh and the smearing. Both values are without spin, so that they can be compared. rev-vdW-DF2 found no moment at the saddle, though r²SCAN may have a lower, magnetic state. The minima needn't be the lowest states of the reactants and products, and a star marks what is adsorbed. This tests the programs, and says nothing of the functional's own error.", "bonded": {"before": "Al to 2 Al and 2 Rh; Cl to 1 Al", "top": "Al to 2 Al and 2 Rh; Cl to 1 Al", "after": "Al to 2 Al and 2 Rh; Cl to 1 Al and 2 Rh"}, "top_above_the_minimum_before_it_eV": {"our DFT code": 0.04, "VASP": 0.042, "difference": "0.002 eV, of values near zero"}, "top_above_the_minimum_after_it_eV": {"our DFT code": 0.165, "VASP": 0.166, "difference": "0.001 eV, 0.6% of their mean size"}, "run_times": ["r²SCAN+rVV10 single point on a slab in our DFT code, with a search for lower electronic states, 3 runs (73 atoms): 91 to 176 s each on 16 vCPUs (AMD EPYC, Intel Xeon)."]}